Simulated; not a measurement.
{"property": "how strain changes a point defect's energies", "host": "monoclinic ZrO2", "formula": "ZrO2", "defect": "La on a site of Zr paired with Si on a site of Zr", "symbol": "La_Zr–Si_Zr", "method": "Plane-wave PAW DFT, in a supercell of 144 sites with one k-point away from Γ, Gaussian smearing of 0.01 eV and no symmetry, at 0 K and without vibrations, dispersion or spin–orbit coupling. Each charge starts from its own lowest site, structure and spin, which a search of many sites, rebonded shapes and random moves had found in r²SCAN and HSE06, without strain and with an older build. HSE06 relaxed the atoms to 0.005 eV/Å without strain, and to 0.01 at each strain of the series. DD-r²SCAN and r²SCAN each moved the atoms again, without strain. Each method has its own lattice and elastic constants, and its cutoff's middle is 510 eV in HSE06, 570 eV in DD-r²SCAN and 570 eV in r²SCAN. DD-r²SCAN is a dielectric-dependent global hybrid on r²SCAN, whose 20.6% of exact exchange is the inverse of r²SCAN's optical permittivity. Each relaxed cell was searched for lower electronic states. A strained one starts from the unstrained structure and magnetic order, so another form may come lower under strain. Dipoles come from the stress less the perfect supercell's, averaged over the defect's own symmetry. Charged formation energies have Kumagai and Oba's correction, with r²SCAN's static permittivity and its slope in the strain. Their dipoles take the band edge's own slope, in place of the program's estimated offset.", "known_error": "Against measurements, and as a share of their mean size, HSE06 missed the volumes of 12 dopants in Si, Ge, GaAs and diamond by 20% on average, the pressure shifts of 16 levels in Si, Ge, GaAs and InP by 19%, and the traceless dipoles of 6 defects in Si and diamond by 26%, with every clear sign right. Most of those levels' shifts are largely the band's own. No other host was checked, and so no oxide or nitride.", "definitions": "Strain and stress are positive in tension. The conventional cell's a lies along x and its b in the plane of x and y, and tensors are listed as xx, yy, zz, yz, xz and xy. The elastic dipole is minus the formation energy's slope in the strain, with the atoms' chemical potentials fixed. The relaxation volume is that energy's slope in the pressure, where 1 Å³ is 6.24 meV/GPa. It's the crystal's change of volume at a fixed number of sites. An atom's listed neighbours are only its nearest, and may leave out bonds that are over about a tenth longer. A charged defect's values depend on where its electrons go, and have the Fermi level tied to the valence band's top unless they name the conduction band. Where a strain splits either edge, dipoles and slopes take its mean, while the series takes the highest valence state and the lowest conduction one. Under biaxial strain the crystal is a film on the named plane with a free face, and under uniaxial stress a bar along the named direction with free sides, both by linear elasticity. The values hold only for the printed form and its copies under the host's symmetry. Any form on an unlike site or along an unlike bond wasn't strained, though it can lie close in energy and have slopes of the other sign.", "notes": ["By the search it can also take the charge 0, +1 and +2, at which it wasn't strained."], "host_crystal": {"space_group": "P2_1/c", "a_b_c_Å": {"HSE06": [5.15, 5.197, 5.323], "DD-r²SCAN": [5.135, 5.199, 5.305], "r²SCAN": [5.153, 5.225, 5.33]}, "β_in_HSE06_degrees": 99.6, "volume_per_atom_Å3": {"HSE06": 11.71, "DD-r²SCAN": 11.65, "r²SCAN": 11.8}, "bulk_modulus_GPa": {"HSE06": 203, "DD-r²SCAN": 185, "r²SCAN": 176}, "elastic_constants_in_HSE06_GPa": {"C11": 344, "C12": 177, "C13": 107, "C15": 45, "C22": 393, "C23": 170, "C25": -6, "C33": 293, "C35": 1, "C44": 87, "C46": -10, "C55": 92, "C66": 130}, "band_gap_eV": {"HSE06": 5.3, "DD-r²SCAN": 6.02, "r²SCAN": 4.15}, "gap_under_pressure_meV_per_GPa": {"HSE06": -3.6, "DD-r²SCAN": 1.9, "r²SCAN": 0.8}, "dipole_to_add_per_unit_charge_for_the_conduction_band_in_HSE06_eV": [0.1, 3.7, -3.5, 0.0, -2.1, 0.0]}, "states": [{"charge": -1, "net_spin_μB": 0, "structure_in_HSE06": {"point_group_within_0.1_Å": "1", "in_words": "One Si has 4 O at 1.62 to 1.69 Å, and lies 0.57 Å from a site of Zr, which in the perfect crystal has 7 neighbours at a mean 2.15 Å. One La has 7 O at 2.23 to 2.52 Å and 1 Si at 3.09 Å, and lies 0.28 Å from a site of Zr, which in the perfect crystal has 7 neighbours at a mean 2.15 Å. The host's other largest moves are O by 0.78 Å, O by 0.55 Å, O by 0.53 Å and O by 0.46 Å.", "nearest_atoms_Å": ["La -0.88 -0.10 -1.27", "Si 0.88 0.10 1.26", "O -0.35 -0.91 0.94", "O 0.17 1.44 1.93", "O 1.10 0.75 -0.25", "O 1.90 -0.88 2.18", "O 0.19 -1.92 -1.97", "O -1.93 1.38 -2.69", "O -2.27 1.40 0.11", "O -2.24 -1.35 -2.92", "O -2.70 -1.41 -0.12", "O 0.90 1.39 -3.15", "O 3.42 1.51 -0.13"]}, "Bader_charges_and_volumes_in_HSE06": "Si +3.28 e and 3.0 Å³; La +2.20 e and 16.6 Å³; the perfect host's O -1.36 e and 12.7 Å³; the perfect host's Zr +2.73 e and 9.8 Å³", "elastic_dipole_eV": {"HSE06": [19.6, 7.5, 11.8, 8.5, -1.3, 4.2], "DD-r²SCAN": [20.4, 7.4, 13.2, 9.3, -1.3, 4.3], "r²SCAN": [19.7, 7.1, 12.7, 8.7, -1.1, 4.3]}, "relaxation_volume_Å3": {"HSE06": 11.6, "DD-r²SCAN": 14.4, "r²SCAN": 14.5}, "relaxation_volume_with_the_Fermi_level_at_the_conduction_band_Å3": {"HSE06": 12.1, "DD-r²SCAN": 14.1, "r²SCAN": 14.4}, "slopes_of_the_formation_energy": {"meV_per_%_of_biaxial_strain": {"(0 0 1)": {"HSE06": -165, "DD-r²SCAN": -148, "r²SCAN": -144}}, "meV_per_%_of_strain_under_uniaxial_stress": {"[1 0 0]": {"HSE06": -157, "DD-r²SCAN": -176, "r²SCAN": -166}}}}], "agreement_of_the_methods": "Each of the defect's volumes and slopes has 3 methods. Of the 4 that aren't close to zero, they agree on every sign, and their range is a median 14% of the largest size.", "series_in_HSE06": {"hydrostatic_pressure": {"volume_change_%": [-1.5, 0.0, 1.5], "pressure_GPa": [2.91, 0.0, -3.05], "band_gap_eV": [5.294, 5.296, 5.311], "charge_-1": {"change_in_formation_energy_meV": [224, 0, -215], "mean_distance_from_Si_to_its_4_nearest_O_Å": [1.657, 1.657, 1.659], "mean_distance_from_La_to_its_6_nearest_O_Å": [2.37, 2.378, 2.388]}}, "biaxial_strain_on_(0 0 1)": {"strain_%": [-2.0, -1.0, 0.0, 1.0, 2.0], "stress_GPa": [-8.19, -4.09, 0.0, 3.97, 7.74], "volume_change_per_unit_strain": 1.05, "band_gap_eV": [5.553, 5.396, 5.296, 5.226, 5.17], "rise_of_the_valence_top_beyond_its_mean_slope_meV": [-42, -12, 0, -10, -36], "charge_-1": {"change_in_formation_energy_meV": [290, 156, 0, -175, -374], "mean_distance_from_Si_to_its_4_nearest_O_Å": [1.652, 1.655, 1.657, 1.66, 1.661], "mean_distance_from_La_to_its_6_nearest_O_Å": [2.367, 2.372, 2.378, 2.385, 2.392]}}, "uniaxial_stress_along_[1 0 0]": {"strain_%": [-1.0, 0.0, 1.0], "stress_GPa": [-2.3, 0.0, 2.43], "volume_change_per_unit_strain": 0.47, "band_gap_eV": [5.296, 5.296, 5.285], "charge_-1": {"change_in_formation_energy_meV": [152, 0, -160], "mean_distance_from_Si_to_its_4_nearest_O_Å": [1.658, 1.657, 1.658], "mean_distance_from_La_to_its_6_nearest_O_Å": [2.377, 2.378, 2.38]}}}, "run_times": ["HSE06 relaxation and search for lower states of the perfect supercell, in the DFT code (144 atoms): 37 s on one H200.", "HSE06 relaxation and search for lower states, in the DFT code (144 atoms): 34 s on one H100.", "HSE06 relaxations and searches for lower states under strain of the perfect supercell, in the DFT code, 2 runs (144 atoms): 54 to 107 s each on one H100.", "HSE06 relaxations and searches for lower states under strain of the perfect supercell, in the DFT code (144 atoms): 51 s on one H200.", "HSE06 relaxations and searches for lower states under strain, in the DFT code (144 atoms): 264 s on one H100.", "DD-r²SCAN relaxation and search for lower states of the perfect supercell, in the DFT code (144 atoms): 49 s on one H200.", "DD-r²SCAN relaxation and search for lower states, in the DFT code (144 atoms): 68 s on one H100.", "r²SCAN relaxation and search for lower states of the perfect supercell, in the DFT code (144 atoms): 147 s on 8 vCPUs (AMD EPYC).", "r²SCAN relaxation and search for lower states, in the DFT code (144 atoms): 396 s on 8 vCPUs (AMD EPYC 9755)."]}